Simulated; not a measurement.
{"subject": "Diffusion of W in place of Al, with one Al vacancy, along the Σ3 (112)[1-10] symmetric tilt boundary of Al3Sc (L12)", "series": ["Vacancies, alone or with a guest, diffusing along the Σ3 (112)[1-10] symmetric tilt boundary of Al3Sc (L12), in which the moving element changes", "Diffusion of W in place of Al, with one Al vacancy, along grain boundaries of Al3Sc (L12), in which the boundary changes"], "method": "Plane-wave PAW r²SCAN, at a cutoff of 330 eV, with no spin–orbit coupling, zero-point energy, tunnelling or entropy. The periodic cell has 240 sites and one defect, 13.6 Å from its images. Its size is fixed, as are the atoms at its second boundary, 12.8 Å away. The perfect crystal's cell has 108 sites, and meshes that are about as dense. A learned potential proposed the defect's forms and the hops between them, some of several atoms at once, within about 4.5 Å of the boundary. An optimiser of ours then relaxed on r²SCAN's forces the forms that might be lowest, and the forms and saddles of the lowest routes, aiming at 0.03 eV/Å, on 2 k-points and with a Gaussian smearing of 0.25 eV. Those runs had no spin. It passed by those of the host's hops that the potential, corrected by the case's DFT results, put about 0.3 eV or more under their route's top. Hops in which atoms pass from site to site in a ring round the cell, or that take an antisite about half its width from the rest of the defect, were left out. Each relaxed hop was traced from end to end, in steps that move no atom by more than about 1 Å, so a short one may have no points but its ends and its top. No frequencies were calculated. Each energy is a single point on 15 k-points, with a search for lower electronic states, extrapolated from a smearing of 0.15 eV. There the program solves a few k-points and interpolates to the rest, and the search's trials take a coarser mesh. The other methods are such single points on r²SCAN's deciding structures, on 15 k-points, scaled to their own volume of Al3Sc: PBEsol (330 eV, lengths × 0.9961) and RPBE (330 eV, lengths × 1.0128). Lengths, charges and moments are r²SCAN's. A route is a chain of hops that carries W on without end, at least partly along the named direction, and its migration barrier is its highest point over that defect's lowest form. A guest and its vacancy or extra atom travel together, within about half the cell's width, so routes on which they part are left out. Of the host's atoms only Al was sent from site to site, so forms and routes with antisites weren't sought, though any that turned up count. They could raise or lower the barrier. Each migration barrier counts from the lowest state in its own cell, so where the boundary binds the mover it can have a higher one than the crystal and still carry more.", "known_errors": "In random cases without a gap, a second search, twice as hard and on another potential, changed the easiest direction's value by 0.03 eV on average (2% of the mean value), and by over 0.1 eV in 4 of 32, and the other direction's by 0.02 eV on average (1% of the mean value), and by over 0.1 eV in 3 of 32. In tests, mostly of metals' grain boundaries, a new search in a cell of about twice the area changed the easiest direction's value by 0.15 eV on average (8% of the mean value), and by over 0.1 eV in 7 of 12, and the other direction's by 0.13 eV on average (6% of the mean value), and by over 0.1 eV in 3 of 11. One ordered boundary or interface at 0 K isn't a real one, which is more disordered and has many routes. ", "lab_check": "Too few measurements could be compared to pass or fail our migration barriers in conducting compounds. The mean error of r²SCAN was 1.56 eV for 3 loosely measured activation energies of guests in films of TiN (205% of their size, with all of ours too high). Such measurements disagree widely, and a film may have open gaps between its grains.", "clean_boundary": {"method": "r²SCAN", "crystal": "L12", "sigma": 3, "disorientation_deg": 60.0, "energy_J_m2": 0.94, "excess_volume_A": 0.29, "roomiest_hole_radius_A": 2.17, "roomiest_hole_radius_in_the_bulk_A": 2.04, "repeat_in_coincidence_cells": 2, "found_by": "A search of 9,263 trials on interatomic potentials, ranked by the learned PET-MAD, varied the grains' slide, the boundary's number of atoms and its repeat, at the crystal's composition. r²SCAN relaxed the lowest candidates, and this is the lowest of those that ended soundly, or the simplest that ties with it. Another form lies within 3% of its energy.", "parted_faces": "That work of separation is to the faces that its cut leaves. "}, "in_the_perfect_crystal": [{"defect": "W in place of Al, with one Al vacancy", "searched": {"PET-MAD": {"starts": 30, "forms": 9, "paths": 16}, "r²SCAN": {"forms": 2, "paths": 1}}, "forms": [{"form": "A", "W": {"neighbours_A": {"Al": [2.78, 2.78, 2.79, 2.79, 2.79, 2.79, 2.81, 2.81], "Sc": [2.89, 2.89, 2.94, 2.94]}, "next_atom_beyond_those_A": 4.08, "Voronoi_volume_A3": 16.1, "from_the_nearest_Al_site_A": 0.03, "Bader_charge_e": -2.01}, "emptiest_Al_site_before_it_was_emptied": {"neighbours_A": {"Sc": [2.89, 2.89, 2.89, 2.89], "Al": [2.89, 2.89, 2.89, 2.89, 2.89, 2.89, 2.89, 2.89]}, "next_atom_beyond_those_A": 4.09, "Voronoi_volume_A3": 17.1}, "nearest_atom_to_that_site_now_A": 2.86, "W_to_that_A": 4.06, "over_the_lowest_form_eV": {"r²SCAN": 0.0}}, {"form": "B", "W": {"neighbours_A": {"Al": [2.76, 2.76, 2.78, 2.8, 2.8, 2.8, 2.8], "Sc": [2.9, 2.9, 2.91, 2.91]}, "next_atom_beyond_those_A": 4.07, "Voronoi_volume_A3": 17.2, "from_the_nearest_Al_site_A": 0.02, "Bader_charge_e": -1.93}, "emptiest_Al_site_before_it_was_emptied": {"neighbours_A": {"Sc": [2.89, 2.89, 2.89, 2.89], "Al": [2.89, 2.89, 2.89, 2.89, 2.89, 2.89, 2.89, 2.89]}, "next_atom_beyond_those_A": 4.09, "Voronoi_volume_A3": 17.1}, "nearest_atom_to_that_site_now_A": 2.78, "W_to_that_A": 2.9, "over_the_lowest_form_eV": {"r²SCAN": 0.73}}], "main_hops": [{"hop": 1, "between_forms": ["B", "B"], "atoms_that_move_A": [["W", 2.91]], "W_at_the_top": {"neighbours_A": {"Al": [2.53, 2.53, 2.81, 2.81], "Sc": [2.79, 2.79]}, "next_atom_beyond_those_A": 3.34, "Voronoi_volume_A3": 20.9, "Bader_charge_e": -2.0}, "top_over_its_two_ends_eV": {"r²SCAN": [1.6, 1.6]}, "top_over_the_lowest_form_eV": {"r²SCAN": 2.34}}], "lowest_route_in_any_direction": {"hops_in_a_repeat": 6, "repeat_A": 4.09, "highest_hop": 1, "migration_barrier_eV": {"r²SCAN": 2.34, "PBEsol": 2.22, "RPBE": 2.18}}}], "at_the_boundary": [{"defect": "W in place of Al, with one Al vacancy", "searched": {"PET-MAD": {"starts": 292, "forms": 302, "paths": 476}, "r²SCAN": {"forms": 30, "paths": 23, "further_tops_looked_at": 12}}, "forms": [{"form": "A", "W": {"height_A": 0.45, "neighbours_A": {"Al": [2.61, 2.61, 2.73, 2.73, 2.75, 2.76, 2.76, 2.81], "Sc": [2.99, 3.0]}, "next_atom_beyond_those_A": 3.83, "Voronoi_volume_A3": 16.6, "from_the_nearest_Al_site_A": 1.36, "Bader_charge_e": -2.94}, "emptiest_Al_site_before_it_was_emptied": {"height_A": 1.86, "neighbours_A": {"Al": [2.76, 2.78, 2.81, 2.84, 2.84, 2.86, 2.93, 2.99], "Sc": [2.91, 2.91, 2.92]}, "next_atom_beyond_those_A": 3.93, "Voronoi_volume_A3": 17.4}, "nearest_atom_to_that_site_now_A": 1.57, "W_to_that_A": 3.73, "host_atoms_well_off_their_sites": 1, "over_the_lowest_form_eV": {"r²SCAN": 0.0}}, {"form": "B", "W": {"height_A": 0.42, "neighbours_A": {"Al": [2.64, 2.7, 2.71, 2.75, 2.78, 2.84, 2.86, 2.94, 2.98], "Sc": [3.02]}, "next_atom_beyond_those_A": 3.78, "Voronoi_volume_A3": 18.0, "from_the_nearest_Al_site_A": 1.32, "Bader_charge_e": -2.31}, "emptiest_Al_site_before_it_was_emptied": {"height_A": 0.89, "neighbours_A": {"Al": [2.73, 2.76, 2.79, 2.85, 2.86, 2.91, 2.92, 3.04], "Sc": [2.95, 2.98, 3.08]}, "next_atom_beyond_those_A": 3.94, "Voronoi_volume_A3": 17.8}, "nearest_atom_to_that_site_now_A": 1.71, "W_to_that_A": 1.71, "host_atoms_well_off_their_sites": 1, "over_the_lowest_form_eV": {"r²SCAN": 0.73}}, {"form": "C", "W": {"height_A": 0.88, "neighbours_A": {"Al": [2.69, 2.69, 2.71, 2.74, 2.83, 2.88, 2.95], "Sc": [2.86, 2.88, 2.97, 2.99]}, "next_atom_beyond_those_A": 3.93, "Voronoi_volume_A3": 16.7, "from_the_nearest_Al_site_A": 0.04, "Bader_charge_e": -2.44}, "emptiest_Al_site_before_it_was_emptied": {"height_A": 2.75, "neighbours_A": {"Al": [2.73, 2.82, 2.85, 2.86, 2.87, 2.87, 2.93, 3.03], "Sc": [2.88, 2.89, 2.9, 3.02]}, "next_atom_beyond_those_A": 3.99, "Voronoi_volume_A3": 17.0}, "nearest_atom_to_that_site_now_A": 2.61, "W_to_that_A": 5.97, "over_the_lowest_form_eV": {"r²SCAN": 1.72}}, {"form": "D", "W": {"height_A": 2.44, "neighbours_A": {"Al": [2.73, 2.73, 2.76, 2.8, 2.82, 2.87, 2.98], "Sc": [2.79, 2.91, 2.98]}, "next_atom_beyond_those_A": 3.48, "Voronoi_volume_A3": 18.1, "from_the_nearest_Al_site_A": 0.12, "Bader_charge_e": -1.86}, "emptiest_Al_site_before_it_was_emptied": {"height_A": 0.87, "neighbours_A": {"Sc": [2.82, 2.82, 3.1], "Al": [2.84, 2.84, 2.9, 2.9, 2.98, 2.98, 3.04, 3.04]}, "next_atom_beyond_those_A": 3.5, "Voronoi_volume_A3": 18.5}, "nearest_atom_to_that_site_now_A": 2.73, "W_to_that_A": 3.62, "over_the_lowest_form_eV": {"r²SCAN": 1.92}}, {"form": "E", "W": {"height_A": 0.87, "neighbours_A": {"Al": [2.68, 2.68, 2.72, 2.74, 2.84, 2.87, 2.95], "Sc": [2.85, 2.87, 2.96, 3.02]}, "next_atom_beyond_those_A": 3.95, "Voronoi_volume_A3": 16.7, "from_the_nearest_Al_site_A": 0.08, "Bader_charge_e": -2.47}, "emptiest_Al_site_before_it_was_emptied": {"height_A": 3.47, "neighbours_A": {"Al": [2.84, 2.86, 2.87, 2.89, 2.91, 2.91, 2.98, 2.98], "Sc": [2.85, 2.87, 2.91, 2.95]}, "next_atom_beyond_those_A": 3.94, "Voronoi_volume_A3": 17.3}, "nearest_atom_to_that_site_now_A": 2.77, "W_to_that_A": 5.63, "over_the_lowest_form_eV": {"r²SCAN": 1.93}}, {"form": "F", "W": {"height_A": 1.86, "neighbours_A": {"Al": [2.63, 2.68, 2.75, 2.79, 2.8, 2.8, 2.8, 2.8], "Sc": [2.84, 2.87, 2.9]}, "next_atom_beyond_those_A": 3.98, "Voronoi_volume_A3": 16.2, "from_the_nearest_Al_site_A": 0.1, "Bader_charge_e": -2.64}, "emptiest_Al_site_before_it_was_emptied": {"height_A": 2.32, "neighbours_A": {"Al": [2.73, 2.83, 2.84, 2.87, 2.93, 3.08, 3.17, 3.46, 3.5], "Sc": [2.83, 2.93, 3.09, 3.48]}, "next_atom_beyond_those_A": 3.93, "Voronoi_volume_A3": 18.9}, "nearest_atom_to_that_site_now_A": 2.23, "W_to_that_A": 2.92, "host_atoms_well_off_their_sites": 1, "over_the_lowest_form_eV": {"r²SCAN": 1.95}}, {"form": "G", "W": {"height_A": 0.76, "neighbours_A": {"Al": [2.65, 2.66, 2.71, 2.74, 2.77, 2.83, 2.93], "Sc": [2.96, 2.97, 3.22]}, "next_atom_beyond_those_A": 3.67, "Voronoi_volume_A3": 18.9, "from_the_nearest_Al_site_A": 0.27, "Bader_charge_e": -2.49}, "emptiest_Al_site_before_it_was_emptied": {"height_A": 2.32, "neighbours_A": {"Al": [2.73, 2.83, 2.84, 2.87, 2.93, 3.08, 3.17, 3.46, 3.5], "Sc": [2.83, 2.93, 3.09, 3.48]}, "next_atom_beyond_those_A": 3.93, "Voronoi_volume_A3": 18.9}, "nearest_atom_to_that_site_now_A": 2.7, "W_to_that_A": 2.94, "over_the_lowest_form_eV": {"r²SCAN": 2.27}}, {"form": "H", "W": {"height_A": 2.33, "neighbours_A": {"Al": [2.7, 2.74, 2.79, 2.89, 2.91, 2.93, 2.93, 3.29], "Sc": [2.81, 2.93, 3.09, 3.41]}, "next_atom_beyond_those_A": 3.99, "Voronoi_volume_A3": 18.3, "from_the_nearest_Al_site_A": 0.09, "Bader_charge_e": -1.7}, "emptiest_Al_site_before_it_was_emptied": {"height_A": 1.91, "neighbours_A": {"Al": [2.67, 2.67, 2.82, 2.82, 2.83, 2.83, 2.92, 2.92], "Sc": [2.84, 2.9, 2.9]}, "next_atom_beyond_those_A": 3.89, "Voronoi_volume_A3": 16.6}, "nearest_atom_to_that_site_now_A": 2.47, "W_to_that_A": 2.74, "over_the_lowest_form_eV": {"r²SCAN": 2.32}}], "main_hops": [{"hop": 1, "between_forms": ["B", "G"], "atoms_that_move_A": [["Al", 2.91], ["Al", 2.09], ["W", 1.1], ["Al", 0.9]], "W_at_the_top": {"height_A": 0.94, "neighbours_A": {"Al": [2.73, 2.76, 2.76, 2.79, 2.81, 2.88, 2.89, 2.95], "Sc": [2.88, 3.03, 3.13]}, "next_atom_beyond_those_A": 3.98, "Voronoi_volume_A3": 18.0}, "top_over_its_two_ends_eV": {"r²SCAN": [1.78, 0.24]}, "top_over_the_lowest_form_eV": {"r²SCAN": 2.51}}, {"hop": 2, "between_forms": ["E", "one that isn't listed"], "atoms_that_move_A": [["Al", 2.73]], "Al_at_the_top": {"height_A": 2.47, "neighbours_A": {"Al": [2.59, 2.64, 2.8, 3.04], "Sc": [2.82, 2.85]}, "next_atom_beyond_those_A": 3.28, "Voronoi_volume_A3": 21.9, "Bader_charge_e": -0.54}, "top_over_the_lowest_form_eV": {"r²SCAN": 2.55}}, {"hop": 3, "between_forms": ["E", "C"], "atoms_that_move_A": [["Al", 2.79]], "Al_at_the_top": {"height_A": 3.36, "neighbours_A": {"Al": [2.55, 2.6, 2.91, 2.98], "Sc": [2.8, 2.97]}, "next_atom_beyond_those_A": 3.33, "Voronoi_volume_A3": 22.1, "Bader_charge_e": -0.61}, "top_over_its_two_ends_eV": {"r²SCAN": [0.69, 0.91]}, "top_over_the_lowest_form_eV": {"r²SCAN": 2.62}}, {"hop": 4, "between_forms": ["F", "H"], "atoms_that_move_A": [["W", 2.83]], "W_at_the_top": {"height_A": 2.08, "neighbours_A": {"Al": [2.51, 2.79, 2.8, 2.88, 2.93, 3.04, 3.05], "Sc": [2.89, 3.28]}, "next_atom_beyond_those_A": 3.71, "Voronoi_volume_A3": 21.1, "Bader_charge_e": -1.5}, "top_over_its_two_ends_eV": {"r²SCAN": [0.82, 0.45]}, "top_over_the_lowest_form_eV": {"r²SCAN": 2.77}}, {"hop": 5, "between_forms": ["D", "H"], "atoms_that_move_A": [["Al", 3.3]], "Al_at_the_top": {"height_A": 0.93, "neighbours_A": {"W": [2.52], "Al": [2.55, 2.55, 2.56]}, "next_atom_beyond_those_A": 3.12, "Voronoi_volume_A3": 21.9}, "top_over_its_two_ends_eV": {"r²SCAN": [0.92, 0.52]}, "top_over_the_lowest_form_eV": {"r²SCAN": 2.84}}], "lowest_route_along_[1-10]": {"hops_in_a_repeat": 27, "repeat_A": {"[1-10]": 11.56, "[11-1]": 0.0}, "highest_hop": 3, "migration_barrier_eV": {"r²SCAN": 2.62, "PBEsol": 2.29, "RPBE": 2.17}}, "lowest_route_along_[11-1]": {"hops_in_a_repeat": 16, "repeat_A": {"[1-10]": 0.0, "[11-1]": 7.08}, "highest_hop": 5, "migration_barrier_eV": {"r²SCAN": 2.84, "PBEsol": 2.73, "RPBE": 2.46}}}], "result": {"in the perfect crystal": {"migration_barrier_eV": {"r²SCAN": 2.34, "PBEsol": 2.22, "RPBE": 2.18}}, "along [1-10]": {"migration_barrier_eV": {"r²SCAN": 2.62, "PBEsol": 2.29, "RPBE": 2.17}}, "along [11-1]": {"migration_barrier_eV": {"r²SCAN": 2.84, "PBEsol": 2.73, "RPBE": 2.46}}, "segregation_energy_eV_negative_if_bound": {"r²SCAN": -1.35, "PBEsol": -1.1, "RPBE": -0.99}, "easiest_top_over_the_lowest_state_in_the_perfect_crystal_eV": {"r²SCAN": 1.27, "PBEsol": 1.2, "RPBE": 1.18}, "easiest_direction_less_the_perfect_crystal_eV": {"r²SCAN": 0.28, "PBEsol": 0.07, "RPBE": -0.01}, "agreement": "In r²SCAN and PBEsol the migration barrier is higher along the boundary. In RPBE the difference is within 0.05 eV of zero. They span 0.29 eV, or 104% of the largest.", "with_the_segregation_energy_counted": {"about": "That difference plus the segregation energy is the change in the activation energy of the flux that this defect carries, while it's dilute and in equilibrium with the perfect crystal. A strongly bound one soon fills its sites, and then gains less. Another defect may carry more.", "easiest_direction_less_the_perfect_crystal_eV": {"r²SCAN": -1.07, "PBEsol": -1.03, "RPBE": -0.99}, "agreement": "The methods agree on the sign. In r²SCAN, PBEsol and RPBE that flux has a lower activation energy along the boundary. They span 0.08 eV, or 7% of the largest."}, "log10_rates": {"about": "The common logarithm of (kT/h) exp(−E/kT), per second, with that migration barrier as E. The prefactor is assumed, and entropies and correlation are left out, so it may be off by a few powers of ten. It's for a defect that is already there.", "at_100_C": {"easiest direction": {"r²SCAN": -22.5, "PBEsol": -18.0, "RPBE": -16.4, "spread": 6.1}, "perfect crystal": {"r²SCAN": -18.7, "PBEsol": -17.1, "RPBE": -16.6, "spread": 2.1}}, "at_400_C": {"easiest direction": {"r²SCAN": -6.5, "PBEsol": -4.0, "RPBE": -3.1, "spread": 3.4}, "perfect crystal": {"r²SCAN": -4.4, "PBEsol": -3.5, "RPBE": -3.2, "spread": 1.2}}}}, "structures": {"of": "W in place of Al, with one Al vacancy, at the boundary, relaxed in r²SCAN", "cell_A": [[11.5587, 7.0782, 0.0], [-11.5587, 7.0782, 0.0], [0.0, 0.0, 25.6101]], "boundary_at_z_A": 12.81, "symbols": "Sc Sc Sc Sc Sc Sc Sc Sc Sc Sc Al Al Al Al Al Al Al Al Al Al Al Al Al Al Al Al Al Al Al Al Al Al Al Al Al Al Al Al Al Al Sc Sc Sc Sc Sc Sc Sc Sc Sc Sc Sc Sc Sc Sc Sc Sc Sc Sc Sc Sc Sc Sc Sc Sc Sc Sc Sc Sc Sc Sc Sc Sc Sc Sc Sc Sc Sc Sc Sc Sc Sc Sc Sc Sc Sc Sc Sc Sc Sc Sc Al Al Al Al Al Al Al Al Al Al Al Al Al Al Al Al Al Al Al Al Al Al Al Al Al Al Al Al Al Al Al Al Al Al Al Al Al Al Al Al Al Al Al Al Al Al Al Al Al Al Al Al Al Al Al Al Al Al Al Al Al Al Al Al Al Al Al Al Al Al Al Al Al Al Al Al Al Al Al Al Al Al Al Al Al Al Al Al Al Al Al Al Al Al Al Al Al Al Al Al Al Al Al Al Al Al Al Al Al Al Al Al Al Al Al Al Al Al Al Al Al Al Al Al Al Al Al Al Al Al Al Al Al Al Al Al Al Al Al Al Al Al Al Al Al Al Al Al W", "lowest_form_A": [[0.0, 2.24, 0.12], [2.96, 2.21, 0.86], [8.6, 2.21, 0.86], [2.88, 4.8, 23.65], [8.68, 4.8, 23.65], [0.0, 9.32, 0.12], [2.96, 9.29, 0.86], [8.6, 9.29, 0.86], [2.88, 11.88, 23.65], [8.68, 11.88, 23.65], [4.39, 4.61, 0.35], [7.17, 4.61, 0.35], [1.48, 4.7, 0.42], [10.07, 4.7, 0.42], [5.78, 2.12, 0.87], [1.39, 7.02, 1.83], [10.17, 7.02, 1.83], [7.18, 6.94, 1.86], [4.37, 6.94, 1.86], [5.78, 4.84, 23.7], [0.0, 4.73, 23.75], [10.0, 0.05, 24.72], [7.21, 0.09, 24.72], [4.35, 0.09, 24.72], [1.56, 0.05, 24.72], [4.39, 11.69, 0.35], [7.17, 11.69, 0.35], [1.48, 11.78, 0.42], [10.07, 11.78, 0.42], [5.78, 9.2, 0.87], [1.39, 14.1, 1.83], [10.17, 14.1, 1.83], [7.18, 14.02, 1.86], [4.37, 14.02, 1.86], [5.78, 11.91, 23.7], [0.0, 11.81, 23.75], [10.0, 7.13, 24.72], [7.21, 7.17, 24.72], [4.35, 7.17, 24.72], [1.56, 7.13, 24.72], [5.78, 4.56, 2.78], [-0.0, 4.62, 2.78], [8.68, 6.97, 4.35], [2.88, 6.97, 4.35], [-0.0, 2.26, 5.98], [5.78, 2.24, 5.98], [2.88, 4.62, 7.72], [8.68, 4.62, 7.72], [5.78, 6.96, 9.3], [-0.01, 6.99, 9.4], [8.67, 2.32, 10.87], [2.89, 2.32, 10.87], [0.04, 4.82, 12.93], [8.44, 4.91, 13.71], [3.13, 4.91, 13.71], [5.78, 2.52, 15.61], [0.03, 2.46, 15.6], [2.89, 0.1, 17.18], [8.67, 0.1, 17.17], [-0.0, 4.81, 18.78], [5.78, 4.82, 18.86], [8.67, 2.46, 20.58], [2.89, 2.46, 20.58], [5.78, 0.12, 22.15], [-0.0, 0.09, 22.21], [5.78, 11.64, 2.78], [0.0, 11.7, 2.78], [8.67, 14.05, 4.36], [2.89, 14.05, 4.36], [0.01, 9.34, 5.98], [5.78, 9.33, 5.99], [2.9, 11.7, 7.77], [8.67, 11.7, 7.76], [5.78, 14.06, 9.37], [0.02, 14.07, 9.4], [8.64, 9.3, 10.89], [2.92, 9.3, 10.89], [-0.03, 11.89, 12.93], [8.57, 11.88, 13.62], [2.99, 11.89, 13.63], [5.78, 9.55, 15.61], [-0.02, 9.54, 15.6], [2.9, 7.18, 17.12], [8.65, 7.18, 17.12], [0.0, 11.89, 18.78], [5.78, 11.9, 18.8], [8.66, 9.54, 20.57], [2.89, 9.54, 20.57], [5.78, 7.2, 22.14], [0.0, 7.17, 22.21], [8.66, 4.58, 2.74], [2.9, 4.58, 2.74], [1.42, 2.22, 3.41], [10.14, 2.22, 3.4], [7.22, 2.2, 3.46], [4.34, 2.2, 3.46], [0.0, 6.99, 4.35], [5.78, 6.97, 4.35], [1.44, 4.62, 5.21], [10.12, 4.63, 5.21], [7.23, 4.62, 5.21], [4.33, 4.62, 5.21], [8.68, 2.26, 5.98], [2.88, 2.26, 5.98], [4.33, 6.97, 6.83], [7.23, 6.98, 6.83], [10.13, 6.98, 6.86], [1.43, 6.98, 6.86], [-0.01, 4.62, 7.75], [5.78, 4.6, 7.68], [7.23, 2.24, 8.46], [4.33, 2.24, 8.46], [10.14, 2.25, 8.49], [1.43, 2.25, 8.49], [8.68, 6.97, 9.34], [2.88, 6.97, 9.34], [1.44, 4.69, 10.3], [10.13, 4.69, 10.3], [7.26, 4.67, 10.2], [4.3, 4.67, 10.2], [5.78, 2.31, 10.9], [0.0, 2.34, 10.97], [1.56, 7.01, 11.92], [4.35, 6.91, 11.84], [7.22, 6.91, 11.84], [10.01, 7.01, 11.92], [7.19, 2.44, 13.21], [4.37, 2.44, 13.21], [10.05, 2.39, 13.25], [1.52, 2.39, 13.25], [10.16, 0.03, 14.63], [1.4, 0.03, 14.63], [4.38, 0.11, 14.68], [7.18, 0.11, 14.68], [2.92, 2.51, 15.58], [8.64, 2.51, 15.58], [10.11, 4.87, 16.19], [1.45, 4.87, 16.2], [4.34, 4.85, 16.38], [7.22, 4.85, 16.37], [0.0, 0.08, 17.16], [5.78, 0.1, 17.16], [10.11, 2.45, 18.04], [1.45, 2.45, 18.04], [4.34, 2.46, 18.06], [7.22, 2.46, 18.06], [2.88, 4.82, 18.8], [8.68, 4.82, 18.8], [7.23, 0.11, 19.68], [4.33, 0.11, 19.68], [1.44, 0.1, 19.68], [10.12, 0.1, 19.68], [-0.0, 2.45, 20.56], [5.78, 2.48, 20.58], [4.32, 4.86, 21.29], [7.24, 4.86, 21.29], [1.43, 4.83, 21.29], [10.13, 4.83, 21.29], [2.9, 0.12, 22.19], [8.66, 0.12, 22.19], [10.07, 2.38, 23.18], [1.49, 2.38, 23.18], [4.36, 2.41, 23.3], [7.2, 2.42, 23.3], [8.66, 11.66, 2.74], [2.9, 11.66, 2.74], [1.42, 9.3, 3.41], [10.14, 9.3, 3.41], [7.22, 9.28, 3.47], [4.34, 9.28, 3.47], [0.0, 14.07, 4.35], [5.78, 14.04, 4.35], [1.45, 11.7, 5.22], [10.11, 11.7, 5.22], [7.23, 11.7, 5.23], [4.34, 11.7, 5.23], [8.68, 9.34, 5.99], [2.89, 9.34, 5.99], [4.33, 14.04, 6.87], [7.23, 14.04, 6.87], [10.12, 14.05, 6.87], [1.45, 14.05, 6.88], [0.01, 11.7, 7.75], [5.78, 11.69, 7.77], [7.22, 9.32, 8.48], [4.34, 9.32, 8.48], [10.12, 9.33, 8.5], [1.45, 9.33, 8.5], [8.66, 14.05, 9.4], [2.91, 14.05, 9.4], [1.52, 11.76, 10.4], [10.04, 11.76, 10.4], [7.2, 11.74, 10.48], [4.37, 11.74, 10.48], [5.78, 9.34, 10.94], [0.0, 9.42, 10.96], [1.56, 14.1, 11.92], [4.33, 14.08, 11.94], [7.23, 14.08, 11.94], [10.01, 14.1, 11.92], [7.21, 9.25, 13.28], [4.35, 9.26, 13.28], [10.11, 9.43, 13.24], [1.46, 9.43, 13.24], [5.78, 11.97, 13.69], [10.23, 7.13, 14.64], [1.33, 7.13, 14.64], [5.78, 6.58, 14.39], [2.89, 9.59, 15.57], [8.67, 9.59, 15.56], [10.14, 11.92, 16.2], [1.43, 11.93, 16.2], [4.33, 11.94, 16.28], [7.23, 11.94, 16.28], [-0.0, 7.16, 17.16], [5.78, 7.16, 17.18], [10.12, 9.52, 18.03], [1.44, 9.52, 18.03], [4.32, 9.53, 18.02], [7.24, 9.53, 18.02], [2.88, 11.9, 18.79], [8.68, 11.89, 18.79], [7.24, 7.2, 19.66], [4.32, 7.2, 19.66], [1.45, 7.18, 19.67], [10.11, 7.18, 19.67], [0.0, 9.53, 20.56], [5.78, 9.56, 20.55], [4.33, 11.93, 21.28], [7.23, 11.93, 21.28], [1.43, 11.91, 21.28], [10.13, 11.91, 21.28], [2.9, 7.2, 22.19], [8.66, 7.2, 22.19], [10.06, 9.46, 23.18], [1.49, 9.46, 23.18], [4.36, 9.49, 23.28], [7.2, 9.49, 23.28], [5.78, 4.64, 12.35]], "top_of_the_easiest_route_A": [[0.0, 2.24, 0.12], [2.96, 2.21, 0.86], [8.6, 2.21, 0.86], [2.88, 4.8, 23.65], [8.68, 4.8, 23.65], [0.0, 9.32, 0.12], [2.96, 9.29, 0.86], [8.6, 9.29, 0.86], [2.88, 11.88, 23.65], [8.68, 11.88, 23.65], [4.39, 4.61, 0.35], [7.17, 4.61, 0.35], [1.48, 4.7, 0.42], [10.07, 4.7, 0.42], [5.78, 2.12, 0.87], [1.39, 7.02, 1.83], [10.17, 7.02, 1.83], [7.18, 6.94, 1.86], [4.37, 6.94, 1.86], [5.78, 4.84, 23.7], [0.0, 4.73, 23.75], [10.0, 0.05, 24.72], [7.21, 0.09, 24.72], [4.35, 0.09, 24.72], [1.56, 0.05, 24.72], [4.39, 11.69, 0.35], [7.17, 11.69, 0.35], [1.48, 11.78, 0.42], [10.07, 11.78, 0.42], [5.78, 9.2, 0.87], [1.39, 14.1, 1.83], [10.17, 14.1, 1.83], [7.18, 14.02, 1.86], [4.37, 14.02, 1.86], [5.78, 11.91, 23.7], [0.0, 11.81, 23.75], [10.0, 7.13, 24.72], [7.21, 7.17, 24.72], [4.35, 7.17, 24.72], [1.56, 7.13, 24.72], [5.78, 4.56, 2.77], [0.0, 4.61, 2.78], [8.68, 6.96, 4.36], [2.89, 6.96, 4.36], [0.01, 2.25, 5.98], [5.79, 2.22, 6.0], [2.9, 4.58, 7.75], [8.68, 4.6, 7.77], [5.79, 6.93, 9.32], [0.01, 6.96, 9.37], [8.67, 2.27, 10.85], [2.9, 2.27, 10.87], [0.0, 4.87, 12.95], [8.57, 4.89, 13.69], [2.89, 4.99, 13.5], [5.82, 2.52, 15.6], [0.02, 2.5, 15.59], [2.88, 0.19, 17.11], [8.65, 0.14, 17.16], [-0.03, 4.85, 18.78], [5.75, 4.84, 18.78], [8.66, 2.48, 20.58], [2.89, 2.47, 20.61], [5.77, 0.14, 22.14], [-0.0, 0.1, 22.21], [5.78, 11.64, 2.78], [0.0, 11.69, 2.78], [8.68, 14.04, 4.36], [2.89, 14.04, 4.36], [0.01, 9.33, 5.97], [5.78, 9.3, 6.0], [2.9, 11.67, 7.77], [8.67, 11.67, 7.78], [5.8, 14.02, 9.35], [0.01, 14.05, 9.42], [8.68, 9.34, 10.85], [2.9, 9.36, 10.84], [-0.01, 11.94, 12.98], [8.6, 11.96, 13.65], [2.94, 11.96, 13.66], [5.76, 9.6, 15.57], [-0.01, 9.6, 15.59], [2.87, 7.14, 17.13], [8.68, 7.22, 17.16], [-0.0, 11.92, 18.78], [5.77, 11.92, 18.8], [8.65, 9.56, 20.57], [2.89, 9.55, 20.56], [5.77, 7.21, 22.13], [-0.0, 7.18, 22.21], [8.66, 4.57, 2.74], [2.9, 4.57, 2.74], [1.43, 2.22, 3.42], [10.14, 2.21, 3.41], [7.23, 2.19, 3.47], [4.34, 2.19, 3.47], [0.01, 6.98, 4.35], [5.78, 6.95, 4.35], [1.45, 4.61, 5.22], [10.12, 4.61, 5.23], [7.23, 4.6, 5.23], [4.34, 4.6, 5.22], [8.68, 2.24, 5.99], [2.89, 2.24, 5.99], [4.34, 6.94, 6.86], [7.24, 6.94, 6.86], [10.13, 6.96, 6.87], [1.46, 6.95, 6.87], [0.02, 4.59, 7.76], [5.79, 4.58, 7.74], [7.23, 2.21, 8.48], [4.34, 2.21, 8.48], [10.14, 2.24, 8.49], [1.45, 2.23, 8.49], [8.67, 6.94, 9.39], [2.89, 6.92, 9.44], [1.57, 4.76, 10.49], [10.09, 4.68, 10.39], [7.21, 4.65, 10.48], [4.38, 4.64, 10.42], [5.78, 2.24, 10.92], [0.03, 2.36, 10.98], [4.26, 6.98, 11.86], [7.18, 6.98, 11.92], [10.0, 7.04, 11.92], [7.16, 2.48, 13.16], [4.37, 2.51, 13.23], [10.06, 2.4, 13.22], [1.56, 2.38, 13.29], [5.74, 5.0, 13.68], [10.17, 0.08, 14.64], [1.37, 0.07, 14.62], [4.37, 0.17, 14.64], [7.19, 0.14, 14.66], [3.37, 3.75, 16.16], [8.66, 2.54, 15.56], [10.11, 4.89, 16.23], [1.17, 5.04, 16.06], [7.21, 4.91, 16.29], [0.01, 0.13, 17.15], [5.76, 0.12, 17.14], [10.1, 2.48, 18.03], [1.44, 2.48, 18.05], [4.41, 2.4, 18.13], [7.23, 2.5, 18.04], [2.86, 4.82, 18.82], [8.67, 4.85, 18.8], [7.21, 0.14, 19.66], [4.31, 0.11, 19.67], [1.44, 0.13, 19.67], [10.11, 0.13, 19.68], [-0.01, 2.47, 20.55], [5.78, 2.5, 20.58], [4.32, 4.87, 21.27], [7.22, 4.87, 21.27], [1.42, 4.84, 21.28], [10.12, 4.84, 21.28], [2.9, 0.12, 22.19], [8.65, 0.13, 22.19], [10.06, 2.38, 23.18], [1.49, 2.38, 23.19], [4.36, 2.42, 23.3], [7.2, 2.42, 23.3], [8.66, 11.64, 2.75], [2.9, 11.65, 2.74], [1.43, 9.29, 3.41], [10.14, 9.29, 3.42], [7.22, 9.27, 3.47], [4.34, 9.27, 3.47], [0.01, 14.06, 4.36], [5.78, 14.03, 4.36], [1.45, 11.69, 5.22], [10.12, 11.69, 5.23], [7.23, 11.68, 5.23], [4.34, 11.68, 5.23], [8.68, 9.32, 5.99], [2.89, 9.33, 5.98], [4.33, 14.02, 6.87], [7.24, 14.02, 6.87], [10.13, 14.03, 6.87], [1.45, 14.03, 6.88], [0.01, 11.69, 7.75], [5.78, 11.66, 7.76], [7.23, 9.28, 8.47], [4.34, 9.27, 8.46], [10.13, 9.31, 8.49], [1.44, 9.31, 8.46], [8.67, 14.02, 9.4], [2.91, 14.02, 9.4], [1.47, 11.77, 10.41], [10.06, 11.77, 10.38], [7.2, 11.73, 10.51], [4.37, 11.74, 10.48], [5.78, 9.29, 10.9], [0.02, 9.34, 10.97], [1.56, 14.12, 11.92], [4.36, 14.06, 11.92], [7.24, 14.07, 11.92], [10.13, 14.15, 11.91], [7.17, 9.55, 13.16], [4.37, 9.55, 13.16], [10.08, 9.46, 13.23], [1.47, 9.46, 13.19], [5.77, 12.06, 13.67], [10.16, 7.16, 14.64], [1.44, 7.23, 14.56], [4.36, 7.21, 14.66], [7.18, 7.23, 14.67], [2.88, 9.6, 15.56], [8.65, 9.6, 15.54], [10.06, 11.94, 16.23], [1.43, 11.97, 16.22], [4.32, 11.98, 16.27], [7.2, 11.97, 16.27], [-0.02, 7.23, 17.16], [5.77, 7.18, 17.14], [10.11, 9.56, 18.02], [1.44, 9.54, 18.02], [4.31, 9.54, 18.02], [7.2, 9.54, 18.03], [2.87, 11.93, 18.78], [8.66, 11.92, 18.8], [7.22, 7.21, 19.66], [4.32, 7.2, 19.63], [1.44, 7.19, 19.66], [10.12, 7.21, 19.67], [-0.0, 9.55, 20.55], [5.77, 9.57, 20.55], [4.32, 11.94, 21.28], [7.22, 11.95, 21.28], [1.43, 11.92, 21.28], [10.12, 11.92, 21.28], [2.9, 7.2, 22.18], [8.65, 7.21, 22.19], [10.06, 9.46, 23.18], [1.49, 9.46, 23.18], [4.35, 9.49, 23.28], [7.19, 9.5, 23.29], [1.52, 7.09, 11.89]]}, "run_times": ["search for forms and paths on the learned potential PET-MAD (239 atoms): 7,834 s on 16 vCPUs (AMD EPYC).", "r²SCAN relaxations of forms, paths and saddles in the DFT code, 13 runs (239 atoms): 11 to 118 s each on one H100.", "force constants on the learned potential PET-MAD, from which DFT's optimiser starts, 11 runs (239 atoms): 124 to 744 s each on 8 vCPUs (AMD EPYC, Intel Xeon).", "search for forms and paths on the learned potential PET-MAD, 11 runs (107 to 239 atoms): 3 to 1,082 s each on 8 vCPUs (AMD EPYC, Intel Xeon).", "r²SCAN single point, with a search for lower electronic states, in the DFT code, 13 runs (239 atoms): 42 to 70 s each on one H100.", "PBEsol stresses of the perfect crystal, for its lattice, in the DFT code (4 atoms): 5 s on 16 vCPUs (AMD EPYC).", "PBEsol single point, with a search for lower electronic states, in the DFT code, 4 runs (239 to 240 atoms): 26 to 32 s each on one H100.", "RPBE stresses of the perfect crystal, for its lattice, in the DFT code (4 atoms): 5 s on 16 vCPUs (AMD EPYC).", "RPBE single point, with a search for lower electronic states, in the DFT code, 4 runs (239 to 240 atoms): 26 to 40 s each on one H100.", "r²SCAN single point, with a search for lower electronic states, in the DFT code (240 atoms): 1,239 s on 16 vCPUs (AMD EPYC).", "r²SCAN relaxations of forms, paths and saddles in the DFT code, 3 runs (107 atoms): 182 to 324 s each on 8 vCPUs (AMD EPYC 9755).", "r²SCAN single point, with a search for lower electronic states, in the DFT code, 4 runs (107 to 108 atoms): 149 to 316 s each on 8 vCPUs (AMD EPYC, AMD EPYC 9755).", "PBEsol single point, with a search for lower electronic states, in the DFT code, 3 runs (107 to 108 atoms): 80 to 181 s each on 8 vCPUs (AMD EPYC, Intel Xeon 6975P-C).", "RPBE single point, with a search for lower electronic states, in the DFT code, 3 runs (107 to 108 atoms): 135 to 156 s each on 8 vCPUs (AMD EPYC, AMD EPYC 9755)."]}